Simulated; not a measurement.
{"reaction": "MoCl4 + N2H4 → Mo(NH2NH)Cl3 + HCl", "what": "Protolysis in the gas: the NH2NH of N2H4 takes the place of Cl on Mo, and that leaves with its H.", "about": "One reaction of two uncharged molecules in the gas. The first is a precursor for atomic layer or chemical vapour deposition, a fragment of one or the product of its earlier exchanges, and the other a co-reactant, etchant, by-product or radical that it may meet. Such reactions run where doses overlap, and are only analogues of those on a surface. The reaction was listed by rule, so the same pair may react faster in another way, and its molecules may never have been made. Each is taken as a monomer, though some, such as BH3 and many of Al's, dimerise. Formulas show which atoms are joined, and no multiple bonds.", "method": {"program": "PySCF 2.15.1, in Gaussian basis sets with density fitting. Elements beyond Kr have scalar-relativistic core potentials, and lighter ones no relativity.", "search": "The learned potential OrbMol-v2 searched each molecule's shapes, conformers and spins. It sought the path from random guesses with the bonds half made, and by drawing the free molecules together, and followed each saddle down on both sides. Isomers of one complex are taken to interconvert freely.", "structures": "The lowest few forms of each molecule and the lowest path's saddles were relaxed in ωB97X-D3(BJ), in def2-TZVP with def2-SVP on C and H. So were that path's intermediates, and the reactants' complex and the deepest one where the potential binds them by over 34 kJ/mol, in one whole spin. That functional also gave the harmonic vibrations (by finite differences), the dipoles, the Mayer bond orders and the Hirshfeld charges, whose free atoms are spherical, spin-restricted Hartree–Fock ones.", "energies": "Single points on those structures in def2-TZVPD, with no counterpoise correction. ωB97M-V is the main method, and each molecule has the spin that is lowest in it. Open shells are unrestricted, and so is a singlet saddle, pair's complex or molecule with a partly filled d shell, where ωB97X-D3(BJ) finds that lower. Those states were tested for stability only in that functional, from which the others start. The d⁰ molecules of Cr, Ru and Os were tested too, unless a doubt says otherwise, but are taken as open shells only where all four functionals prefer that by 8 kJ/mol or more, since exact exchange favours it. Other singlet molecules are restricted and untested. r²SCAN has no exact exchange, and usually puts barriers too low. Spin–orbit coupling is left out, but for the levels of free O, OH and halogen atoms, which are from separate first-order PBE0 runs in our DFT code.", "CCSD(T)": "On restricted Hartree–Fock orbitals with a frozen core, in def2-TZVPP, plus MP2's change on going to def2-QZVPP. It isn't extrapolated to a complete basis. Transition metals' outer s and p shells, and the d shells of Ga to Br and In to I, are correlated in these valence bases with no counterpoise correction, which overbinds their saddles and complexes (by up to 26 kJ/mol, or 39%, in a few tests in MP2).", "thermal_terms": "Ideal gases at 1 bar, of rigid rotors with unscaled harmonic vibrations, each in one conformer. The entropy of modes under about 100 cm⁻¹ is damped by Grimme's formula. All the methods share these terms.", "rates": "Transition-state theory from the free reactants over each saddle, with Eckart's tunnelling. That is in series with their meeting, as hard spheres 5 Å across, and with the products' parting, by detailed balance with such a meeting (or for a single product, with its falling apart at kT/h). They're forward rates, in the limit of high pressure, with any complex in a steady state. An error of 10 kJ/mol changes one eightfold at 300 °C. The shared entropies' error can be tenfold too, and isn't in the spread."}, "known_errors": ["Against measurements on small molecules, ωB97M-V missed three of our five marks. Its reaction enthalpies are off by 7 kJ/mol on average (8%) in 27 cases with no transition metal, which passed, and by 20 (24%) in 14 with one, which missed. Its 16 rates of abstraction are off threefold on average, which passed. Its 12 other rates are off twentyfold, and their changes between like cases by 106%, which missed. The worst are its only two of transition metals: Ti(NMe2)4 with NH3 is ten million times too slow, for no known reason, and Fe(CO)4 with H2, which changes spin, 20,000 times too fast. Its 20 activation energies are off by 7 kJ/mol (42%), which missed. In that order CCSD(T), which lacks that Ti case, is off by 6%, 16%, elevenfold, eightfold and 21%. Four more cases have no calculated rate. Nearly all the rates are of silanes and germanes, and none is of Mo, W, Ru, Rh or Ir, nor of an exchange between centres, a silylation, an addition to an oxo or a transfer of O.", "In 47 random cases with a rate, most of them small, a separate search from other random starts gave one over ten times higher in 1 (2%), by 300,000 times, and over ten times lower in 2.", "DFT refines only the potential's lowest saddle for a stage, unless that fails. "], "molecules": {"MoCl4": {"spin": "triplet", "other_spins_over_it_kJ_mol": {"singlet, as one determinant that mixes spins (⟨S²⟩ is 1.00 in ωB97M-V), so the pure spin's gap can be twice this": {"ωB97M-V": 33.9, "PW6B95-D3(BJ)": 32.3, "PBE0-D3(BJ)": 35.2, "r²SCAN-D4": 42.2}}, "reacting_bonds": ["Mo–Cl 2.22 Å, order 1.12"], "charges_e": ["Mo +0.61"], "dipole_D": 0.01, "symmetry_number": 12}, "N2H4": {"spin": "singlet", "reacting_bonds": ["H–N 1.02 Å, order 0.99"], "dipole_D": 2.04, "symmetry_number": 2}, "Mo(NH2NH)Cl3": {"spin": "triplet", "other_spins_over_it_kJ_mol": {"singlet, as one determinant that mixes spins (⟨S²⟩ is 0.99 in ωB97M-V), so the pure spin's gap can be twice this": {"ωB97M-V": 33.3, "PW6B95-D3(BJ)": 30.9, "PBE0-D3(BJ)": 33.6, "r²SCAN-D4": 39.4}}, "reacting_bonds": ["Mo–N 1.92 Å, order 1.02; summed over that group's 2 donor atoms, 1.45"], "charges_e": ["Mo +0.60"], "dipole_D": 6.56, "symmetry_number": 1}, "HCl": {"spin": "singlet", "reacting_bonds": ["H–Cl 1.28 Å, order 0.99"], "dipole_D": 1.26, "symmetry_number": 1}}, "reaction_enthalpy_at_298_K_kJ_mol": {"ωB97M-V": -15.6, "PW6B95-D3(BJ)": -7.7, "PBE0-D3(BJ)": -9.5, "r²SCAN-D4": -7.4, "CCSD(T)": -17.0, "range": "9.6 kJ/mol, 84% of their mean size", "signs": "agree"}, "of_which_zero_point_kJ_mol": -11.1, "reaction_entropy_at_298_K_J_mol_K": -6.4, "ωB97M-V_reaction_free_energy_at_1_bar_kJ_mol": {"100 °C": -13.4, "200 °C": -13.3, "300 °C": -13.5, "400 °C": -14.0}, "paths": [{"whole_spin": "triplet", "tries": 280, "path": "The lowest found. A lower one may exist.", "stages": [{"saddle_between": "the reactants' complex and the products' complex, by descents in DFT", "imaginary_mode_cm-1": "196i", "enthalpy_over_the_free_reactants_at_298_K_kJ_mol": {"ωB97M-V": -29.0, "PW6B95-D3(BJ)": -20.3, "PBE0-D3(BJ)": -28.0, "r²SCAN-D4": -27.4, "CCSD(T)": -32.2, "range": "11.9 kJ/mol, 43% of their mean size", "signs": "agree"}, "of_which_zero_point_kJ_mol": -4.7, "entropy_at_298_K_J_mol_K": -165.7, "parting": ["Mo–Cl 2.67 Å, order 0.42", "H–N 1.68 Å, order 0.10"], "forming": ["Mo–N 2.04 Å, order 0.80; summed over that group's 2 donor atoms, 1.30", "H–Cl 1.36 Å, order 0.80"], "charge_on_the_first_reactants_atoms_e": -0.22, "spin_on_them": 1.95, "structure_Å": "Mo 0.00 0.00 0.00; Cl 1.72 1.49 -1.40; Cl -1.10 -1.19 1.63; Cl 0.61 -1.81 -1.22; Cl -1.70 1.33 -0.73; N 1.56 0.50 1.22; H 1.78 -0.11 1.99; H 2.21 1.15 -0.19; N 0.50 1.38 1.55; H 0.03 1.20 2.43; H 0.71 2.36 1.39"}], "lowest_complexes_found": [{"what": "the reactants' complex", "enthalpy_over_the_free_reactants_at_298_K_kJ_mol": {"ωB97M-V": -118.3, "PW6B95-D3(BJ)": -110.6, "PBE0-D3(BJ)": -116.5, "r²SCAN-D4": -116.2, "range": "7.7 kJ/mol, 7% of their mean size", "signs": "agree"}, "entropy_at_298_K_J_mol_K": -157.3, "parting": ["Mo–Cl 2.26 Å, order 1.03", "H–N 1.02 Å, order 0.98"], "forming": ["Mo–N 2.25 Å, order 0.47; summed over that group's 2 donor atoms, 0.50", "H–Cl 2.67 Å, order 0.03"], "charge_on_the_first_reactants_atoms_e": -0.21, "spin_on_them": 1.97}]}], "rates": {"°C": [100, 200, 300, 400], "log10_rate_constant_cm3_per_molecule_and_s": {"ωB97M-V": [-11.0, -11.6, -12.0, -12.2], "PW6B95-D3(BJ)": [-12.2, -12.6, -12.8, -12.9], "PBE0-D3(BJ)": [-11.1, -11.7, -12.1, -12.3], "r²SCAN-D4": [-11.2, -11.8, -12.1, -12.3], "CCSD(T)": [-10.6, -11.3, -11.7, -11.9], "range": [1.6, 1.3, 1.1, 1.0]}, "ωB97M-V_log10_chance_per_collision": [-1.6, -2.3, -2.7, -2.9], "ωB97M-V_limited_at_300_°C_by": "a saddle", "ωB97M-V_tunnelling_factor_at_the_highest_saddle": [1.0, 1.0, 1.0, 1.0]}, "doubts": ["Some of these results are doubtful; see the notes after them."], "notes_on_the_results": {"doubts": ["Its highest saddle lies below the free reactants in electronic energy, where transition-state theory overstates the rate. No barrier was sought on the way into the complex before it."]}, "run_times": ["search over shapes, conformers and spins, with the learned potential OrbMol-v2, 4 runs (2 to 9 atoms): 10 to 46 s each on 4 vCPUs (AMD EPYC).", "ωB97X-D3(BJ) relaxations and vibrations, and single points in four functionals, in PySCF (5 atoms): 1,090 s on 16 vCPUs (AMD EPYC).", "ωB97X-D3(BJ) relaxations and vibrations, and single points in four functionals, in PySCF, 2 runs (2 to 6 atoms): 8 to 35 s each on 4 vCPUs (AMD EPYC).", "ωB97X-D3(BJ) relaxations and vibrations, and single points in four functionals, in PySCF (9 atoms): 2,338 s on 8 vCPUs (AMD EPYC).", "search for a reaction's path, with the learned potential OrbMol-v2, 2 runs (11 atoms): 236 to 641 s each on 16 vCPUs (AMD EPYC).", "ωB97X-D3(BJ) saddle search and vibrations, and single points in four functionals, in PySCF (11 atoms): 4,258 s on 8 vCPUs (AMD EPYC).", "ωB97X-D3(BJ) relaxation of a complex, its vibrations, and single points in four functionals, in PySCF (11 atoms): 1,450 s on 8 vCPUs (Intel Xeon).", "CCSD(T) in a triple-zeta basis, and MP2 in that and a quadruple-zeta one, in PySCF (11 atoms): 6,248 s on 32 vCPUs (AMD EPYC).", "CCSD(T) in a triple-zeta basis, and MP2 in that and a quadruple-zeta one, in PySCF, 2 runs (5 to 9 atoms): 1,144 to 8,008 s each on 16 vCPUs (Intel Xeon).", "CCSD(T) in a triple-zeta basis, and MP2 in that and a quadruple-zeta one, in PySCF, 2 runs (2 to 6 atoms): 4 to 22 s each on 4 vCPUs (AMD EPYC)."]}